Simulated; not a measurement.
{"series": "Adsorption of the compounds M(NMe2)4 on 4H-SiC(0001), with one OH on each top Si atom", "what_changes": "the central atom M", "about": "These values are gathered from the members' own records, and the series may have further members that aren't given here. A pair of members is compared in the methods that have both. The methods disagree on it if two put it in opposite orders, each by more than any stated margin, and it's otherwise too close to tell if one is within that margin. Signs are counted likewise. A percentage is null where the mean size is within the margin. Agreement between methods doesn't show that they're right.", "quantities": [{"quantity": "adsorption energy, in eV", "methods_and_checks": ["Plane-wave PAW DFT, with one adsorbate in a periodic slab's cell. A learned potential proposed the poses, r²SCAN+rVV10 relaxed the best, and the other functionals took its lowest structure, which they relaxed again on metals and left as it was elsewhere, so another form may be lower in them. Each value is for the lowest structure found in which the adsorbate stays whole, counted from the clean slab and the free adsorbate, and is negative for binding. A member that reacted in every start, or in effect in its lowest structure, is missing. Reactions weren't searched for and no barrier was calculated, so a member with no remark on a lower product may be only metastable too. Members can also differ in their cell, as each one's coverage shows, and unlike surfaces in their slab's thickness and in how fully they're ended."], "members": [{"member": "Ti(NMe2)4", "note": "1.0 per nm²; no bond to the surface; its class is unchecked against measurements", "r²SCAN+rVV10": -0.74, "rev-vdW-DF2": -0.61, "RPBE-D3": -0.7, "HSE06-D3": -0.75, "ωB97M-V": -0.82}, {"member": "Zr(NMe2)4", "note": "1.0 per nm²; Zr bonded to the surface's O at 2.57 Å, hydrogen-bonded; without the slab its periodic images attract it by 0.12 eV in r²SCAN+rVV10; the search also met a lower product of a reaction, at -2.74 eV in r²SCAN+rVV10; its class is unchecked against measurements", "r²SCAN+rVV10": -1.08, "rev-vdW-DF2": -0.84, "RPBE-D3": -0.8, "HSE06-D3": -0.98, "ωB97M-V": -1.01}, {"member": "Sn(NMe2)4", "note": "1.0 per nm²; hydrogen-bonded; its class is unchecked against measurements", "r²SCAN+rVV10": -0.89, "rev-vdW-DF2": -0.76, "RPBE-D3": -0.76, "HSE06-D3": -0.87, "ωB97M-V": -0.97}, {"member": "Hf(NMe2)4", "note": "1.0 per nm²; Hf partly bonded to the surface's O at 2.88 Å, hydrogen-bonded; without the slab its periodic images attract it by 0.08 eV in r²SCAN+rVV10; the search also met a lower product of a reaction, at -1.67 eV in r²SCAN+rVV10; its class is unchecked against measurements", "r²SCAN+rVV10": -0.9, "rev-vdW-DF2": -0.69, "RPBE-D3": -0.69, "HSE06-D3": -0.85, "ωB97M-V": -0.93}], "agreement": {"margin": 0.05, "all methods": {"on_each_member's_sign": {"agree": 4, "disagree": 0}, "on_each_pair's_order": {"agree": 3, "disagree": 0, "too_close_to_tell": 3}}, "rev-vdW-DF2 against r²SCAN+rVV10": {"on_each_member's_sign": {"agree": 4, "disagree": 0}, "on_each_pair's_order": {"agree": 5, "disagree": 0, "too_close_to_tell": 1}, "mean_difference": 0.178, "mean_absolute_difference_as_percent_of_the_mean_size": 19.7, "mean_absolute_difference_in_changes_between_members_as_percent_of_their_mean_size": 39.8}, "RPBE-D3 against r²SCAN+rVV10": {"on_each_member's_sign": {"agree": 4, "disagree": 0}, "on_each_pair's_order": {"agree": 3, "disagree": 0, "too_close_to_tell": 3}, "mean_difference": 0.165, "mean_absolute_difference_as_percent_of_the_mean_size": 18.3, "mean_absolute_difference_in_changes_between_members_as_percent_of_their_mean_size": 77.7}, "HSE06-D3 against r²SCAN+rVV10": {"on_each_member's_sign": {"agree": 4, "disagree": 0}, "on_each_pair's_order": {"agree": 5, "disagree": 0, "too_close_to_tell": 1}, "mean_difference": 0.04, "mean_absolute_difference_as_percent_of_the_mean_size": 5.0, "mean_absolute_difference_in_changes_between_members_as_percent_of_their_mean_size": 35.0}, "ωB97M-V against r²SCAN+rVV10": {"on_each_member's_sign": {"agree": 4, "disagree": 0}, "on_each_pair's_order": {"agree": 4, "disagree": 0, "too_close_to_tell": 2}, "mean_difference": -0.03, "mean_absolute_difference_as_percent_of_the_mean_size": 7.2, "mean_absolute_difference_in_changes_between_members_as_percent_of_their_mean_size": 48.5}}}]}